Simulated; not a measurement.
{"formula": "Ra2MgTeO6", "space_group": "Fm-3m", "property": "effective masses", "method": {"name": "r²SCAN without spin–orbit coupling or phonons, as the bare bands' conductivity masses, averaged over each edge's carriers at 300 K", "program": "The DFT code and BoltzTraP2 26.3.1", "known_error": "In our tests against HSE06 with spin–orbit coupling, r²SCAN's mean masses were 8% off for the electrons of 12 semiconductors and 13% off for the holes of nine, which were mostly too light."}, "notes": ["The distance to the next band is the least at one k-point, among the states within 0.1 eV of the edge.", "The remaining notes are on the crystal's structure and ground state.", "Nearly all the compounds of Ra from which the hull is built are copies of like elements' compounds, so a missing competing phase is likelier than usual.", "The gap in r²SCAN is typically 20 to 30% too narrow, by our tests."], "values": {"electron_mass_mₑ": 0.34, "electron_density_of_states_mass_mₑ": 0.34, "effective_density_of_conduction_states_at_300_K_per_cm3": 4.9e+18, "conduction_bottom_at": "Γ", "distance_to_the_next_conduction_band_eV": 3.67, "hole_mass_mₑ": 2.5, "hole_density_of_states_mass_mₑ": 11, "effective_density_of_valence_states_at_300_K_per_cm3": 8.7e+20, "valence_top_at": "Γ", "distance_to_the_next_valence_band_eV": 0.0}, "structure": {"cell": {"a": 8.277}, "sites": [["Ra", "8c", 0.25, 0.25, 0.25], ["Mg", "4a", 0, 0, 0], ["Te", "4b", 0.5, 0.5, 0.5], ["O", "24e", 0.264, 0, 0]], "relaxed_in": "r²SCAN", "starting_structure": "a guess, made by putting other elements into another crystal's structure, with its cell estimated from like compounds, by learned potentials and a fit to DFT's volumes"}, "ground_state": {"method": "r²SCAN", "program": "dft", "energy_above_hull_meV_per_atom": 0, "magnetic_order": "none"}, "notes_on_the_results": {"notes": ["Three bands meet at the valence top, to within 5 meV."]}, "run_times": {"this_property": ["r²SCAN single point with band energies, 4 runs (10 atoms, 4×4×4 k-mesh): from 6 s (bands at 1 k-point) to 24 s (bands at 112 k-points) on 4 vCPUs (Intel Xeon), summing to 45 s.", "r²SCAN single point with band energies, 3 runs (10 atoms, 4×4×4 k-mesh): from 12 s (bands at 252 k-points) to 17 s (bands at 320 k-points) on 16 vCPUs (Intel Xeon), summing to 45 s.", "BoltzTraP2, band interpolation and Boltzmann transport (10 atoms, 7 bands, 370 irreducible k-points): 14 s on 4 vCPUs (AMD EPYC).", "Together these used 16 vCPU-minutes."]}}